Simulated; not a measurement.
{"formula": "Ba4Cu2O7", "space_group": "P2_1/c", "property": "orbital make-up of the electronic states", "method": {"name": "r²SCAN, with Löwdin's projections of the states", "program": "our DFT code", "known_error": "In our tests on 61 crystals, our DFT code and VASP agreed within 0.05 eV on a centre and 1 point on a share nine times in ten, but another choice of orbitals often changes a share by 10 to 60% of itself, and typically moves a centre by 0.1 eV, or by 0.3 for an early metal's d and 0.7 for a metal's p."}, "notes": ["Our DFT code projects the states on free atoms' orbitals, made orthogonal by Löwdin's method, and our own script averages over energy, so counts and shares are approximate.", "A shell's centre is the mean energy of the middle 80% of its filled states, over all its element's atoms, and its marks are the means around their 10% and 90% points. Its count includes its share of the bonds, so a formally empty shell has one too.", "What a shell has below the lowest energy that is counted, as in the 2s bands of N, O and F, is left out, so its count can be short.", "Energies are from the valence-band top, and states are counted down to −12 eV, or −17 for Ba 5p. A shell may have gaps between its marks, so its centre is a mean and needn't be a level. Weight in a distant band can pull a mark far out, and the centre too.", "The shares of the highest filled and the lowest empty state are means over any states that are degenerate with them. Those within 0.3 eV can differ, since a flatter band nearby can outweigh that state.", "The rest of the states lies in shells that aren't named, such as most elements' outer s, or in no orbital, as between the atoms. Most metals' empty p shells aren't projected on, so their neighbours' counts and shares take in part of that weight.", "The empty d shell of Ba is projected on for the shares, and not for the counts.", "The d shell of Ba is wide enough to take in part of the neighbours' states, so its weight in the filled states can be too high.", "These states are calculated without spin–orbit coupling, which would split Ba 5p.", "The remaining notes are on the crystal's structure and ground state.", "In our tests on oxides and fluorides of Cu or Ag that is beyond divalent, the gap in r²SCAN was typically 45 to 65% narrower than HSE06's, which may itself be too wide."], "values": {"filled_shells": {"Ba 5p": {"electrons_per_atom": 5.9, "centre_eV": -10.77, "lower_mark_eV": -11.3, "upper_mark_eV": -9.8}, "Cu 3d": {"electrons_per_atom": 9.1, "centre_eV": -2.94, "lower_mark_eV": -4.4, "upper_mark_eV": -0.7}, "O 2p": {"electrons_per_atom": 5.2, "centre_eV": -1.73, "lower_mark_eV": -4.4, "upper_mark_eV": -0.3}}, "shares_within_0.3_eV_of_the_valence_band_top_percent": {"O 2p": 87, "Cu 3d": 7, "Ba 5d": 3, "the rest": 4}, "shares_within_0.3_eV_of_the_conduction_band_bottom_percent": {"O 2p": 55, "Cu 3d": 35, "Ba 5d": 4, "the rest": 7}, "shares_of_the_highest_filled_state_percent": {"O 2p": 93, "Ba 5d": 2, "Cu 3d": 2, "the rest": 4}, "shares_of_the_lowest_empty_state_percent": {"O 2p": 53, "Cu 3d": 35, "Ba 5d": 5, "the rest": 7}}, "structure": {"cell": {"a": 7.016, "b": 5.73, "c": 11.353, "beta": 113.91}, "sites": [["Ba", "4e", 0.2869, 0.2407, 0.9387], ["Ba", "4e", 0.2871, 0.7361, 0.7051], ["Cu", "4e", 0.0002, 0.7451, 0.3838], ["O", "2a", 0, 0, 0], ["O", "4e", -0.0001, 0.0201, 0.7232], ["O", "4e", 0.2938, 0.2399, 0.6851], ["O", "4e", 0.2943, 0.743, 0.9616]], "relaxed_in": "r²SCAN", "starting_structure": "a guess, made by putting other elements into another crystal's structure, and relaxing or resizing it with learned potentials"}, "ground_state": {"method": "r²SCAN", "program": "our DFT code", "energy_above_hull_meV_per_atom": 0, "magnetic_order": "none"}, "notes_on_the_results": {"notes": ["The highest energy at which Ba 5p holds most of the states is −10.35 eV, and the next band begins 4.85 eV above that."]}, "run_times": {"this_property": ["Our DFT code, r²SCAN single point with density of states, 2 runs (26 atoms, 60 k-points, 480-point k-mesh for the density of states): 63 to 74 s each on 16 vCPUs (AMD EPYC).", "Of these, the runs added for the analysis of the shells (methods run: r²SCAN) used 20 vCPU-minutes.", "Of these, the runs added for the analysis of the band edges (methods run: r²SCAN) used 17 vCPU-minutes.", "A calculation may also rest on runs that weren't added for it."]}}